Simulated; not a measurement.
{"formula": "La2Zn3Sn3", "space_group": "Pmmm", "property": "plasma frequency and Fermi velocity", "method": {"name": "r²SCAN", "program": "The DFT code and BoltzTraP2 26.3.1", "known_error": "In our tests on 28 metals, its plasma frequencies missed the measured ones by 13% in the median and were mostly too high, most of all in the magnets Fe and FeSn, at 1.7 and 2.6 times the measured."}, "notes": ["BoltzTraP2 interpolated the bands from 8820 irreducible k-points. The sums over the Fermi surface are at 300 K, without spin–orbit coupling. The plasma frequency is Drude's, unscreened. All electrons are taken to have one mean free path λ, which isn't calculated. Correlations that make electrons heavier are left out."], "caution": "The crystal's structure or ground state is in some doubt; see the notes after the results.", "values": {"plasma_frequency_eV": 4.84, "rms_fermi_velocity_1e5_m_per_s": 6.95, "resistivity_times_mean_free_path_1e-16_ohm_m2": 15.5, "lowest_plasma_frequency_eV": 4.39, "highest_plasma_frequency_eV": 5.32, "resistivity_times_mean_free_path_along_best_axis_1e-16_ohm_m2": 13.4, "resistivity_times_mean_free_path_along_worst_axis_1e-16_ohm_m2": 18.6}, "structure": {"cell": {"a": 4.558, "b": 4.608, "c": 9.369}, "sites": [["La", "2q", 0, 0, 0.2501], ["Zn", "1e", 0, 0.5, 0], ["Zn", "2t", 0.5, 0.5, 0.2042], ["Sn", "1b", 0.5, 0, 0], ["Sn", "1d", 0.5, 0, 0.5], ["Sn", "1g", 0, 0.5, 0.5]], "relaxed_in": "r²SCAN", "starting_structure": "a guess, made by putting other elements into a known structure and scaling its cell"}, "ground_state": {"method": "r²SCAN", "program": "dft", "energy_above_hull_meV_per_atom": 183, "magnetic_order": "none"}, "notes_on_the_results": {"notes": ["The plasma frequency is 5.32 eV along b, 4.79 along a and 4.39 along c, with a root mean square of 4.84. On their own k-mesh, these sums have 0.46 states per eV and atom at the Fermi level.", "The resistivity times λ is 13.4 × 10⁻¹⁶ Ω m² along b, 15.3 along a and 18.6 along c, with a harmonic mean of 15.5.", "The remaining notes are on the crystal's structure and ground state.", "The crystal's relaxation moved far from the starting structure."]}, "run_times": {"this_property": ["r²SCAN single point with band energies (8 atoms, 216 k-points, bands at 80 k-points): 23 s on 4 vCPUs (AMD EPYC).", "r²SCAN single point with band energies, 14 runs (8 atoms, 216 k-points): from 11 s (bands at 320 k-points) to 41 s (bands at 2,205 k-points) on 16 vCPUs (AMD EPYC), summing to 5.9 min.", "BoltzTraP2, band interpolation and Boltzmann transport, 4 runs (8 atoms): from 5 s (4 bands, 80 irreducible k-points) to 14 s (4 bands, 1,210 irreducible k-points) on 4 vCPUs (AMD EPYC), summing to 36 s.", "BoltzTraP2, band interpolation and Boltzmann transport, 2 runs (8 atoms, 5 bands): 47 s (3,172 irreducible k-points) and 4.6 min (8,820 irreducible k-points) on 32 vCPUs (AMD EPYC).", "Together these used 4.5 vCPU-hours."]}}